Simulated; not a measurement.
{"formula": "Sr5Sb3F", "space_group": "I4/mcm", "property": "lattice thermal conductivity", "of": {"temperature_K": 300}, "method": {"name": "the phonons' Boltzmann equation with three-phonon, four-phonon and isotope scattering, and wave-like tunnelling between branches, on forces from r²SCAN+rVV10", "program": "The DFT code, phono3py 4.13 and FourPhonon 1.3, with our own scripts for the force constants", "known_error": "In our test of r²SCAN near 300 K on 44 crystals that are bonded in three dimensions, it lay typically 13% above single crystals' measured values and 50% above polycrystals', and one in ten was off by a factor of 2."}, "notes": ["The crystal is taken as perfectly ordered, and any mixing of its elements on one kind of site, as in a solid solution, would usually lower the conductivity, and greatly if their masses differ widely.", "The conductivity is a mean over directions, for the perfect lattice as it is at 0 K, whether or not that survives to this temperature.", "The force constants were fitted to the forces in 66 randomly displaced supercells, with Born charges found by perturbation theory with r²SCAN.", "The strongest bonds set the cubic forces' share, which says little of a loosely held atom.", "The carriers' medians are weighted by the heat that each mode carries, and that of the free path needn't be the product of the other two. These medians follow whichever modes still carry the heat, so more scattering can raise them.", "Branches are counted from the lowest at each wavevector.", "The phonons' mesh has 490 wavevectors, and a listed mode's share of the heat is that of all its equivalent wavevectors together. The modes nearest Γ also stand for the longer waves that the mesh misses, so their shares, and those of the lowest frequencies, depend on the mesh. The four-phonon rates are sampled at random, so the lifetime and share of a mode that is scattered mostly that way can be far off.", "Tunnelling between branches is in the conductivity, and is left out of the shares of the heat and of the medians.", "An element's sites are numbered in the order in which the structure lists them.", "Wavevectors q are in the reciprocal axes of the conventional cell.", "The values leave out spin–orbit coupling.", "The remaining notes are on the crystal's structure and ground state.", "Without spin–orbit coupling, a narrow gap in r²SCAN+rVV10 of a compound of Sb, Te, Hg or Tl can be too wide as well as too narrow.", "With spin–orbit coupling a gap in r²SCAN+rVV10 is usually too narrow, so it needn't be nearer the real one than the gap without."], "structure": {"cell": {"a": 8.93, "c": 14.608}, "sites": [["Sr", "4c", 0, 0, 0], ["Sr", "16l", 0.1497, 0.6497, 0.1412], ["Sb", "4a", 0, 0, 0.25], ["Sb", "8h", 0.3454, 0.8454, 0], ["F", "4b", 0, 0.5, 0.25]], "relaxed_in": "r²SCAN+rVV10", "starting_structure": "a guess, made by putting other elements into another crystal's structure, and relaxing or resizing it with learned potentials"}, "values": {"conductivity_W_per_m_K": 0.93, "conductivity_by_axis_W_per_m_K": {"a": 0.94, "b": 0.94, "c": 0.91}, "isotopically_pure_conductivity_W_per_m_K": 0.93, "conductivity_in_100_nm_grains_W_per_m_K": 0.8, "conductivity_by_axis_within_one_100_nm_grain_W_per_m_K": {"a": 0.81, "b": 0.81, "c": 0.79}, "frequency_below_which_heat_is_carried_in_100_nm_grains_cm-1": {"50%": 48, "90%": 119}, "percent_of_heat_by_the_lowest_three_branches_in_100_nm_grains": 46, "lattice_thermal_diffusivity_mm2_per_s": 0.75, "isochoric_heat_capacity_MJ_per_m3_K": 1.24, "heat_carriers": {"median_free_path_nm": 8.7, "median_speed_km_per_s": 1.7, "median_lifetime_ps": 5.1, "percent_of_heat_capacity_that_carries_half_the_heat": 1.5}, "frequency_below_which_heat_is_carried_cm-1": {"50%": 41, "90%": 114}, "percent_of_heat_by_frequency_cm-1": {"0 to 20": 17, "20 to 40": 31, "40 to 60": 16, "60 to 80": 7, "80 to 100": 12, "100 to 120": 9, "120 to 140": 3, "over 140": 5}, "percent_of_heat_by_branch": {"1": 14, "2": 17, "3": 22, "4": 7, "5": 2, "6": 2, "7 to 54": 36}, "modes_that_carry_the_most_heat": [{"branch": 3, "at": "q = (1/7, 0, 0)", "equivalent_wavevectors": 4, "frequency_cm-1": 20, "speed_km_per_s": 3.7, "lifetime_ps": 19, "percent_of_heat": 3.8}, {"branch": 2, "at": "q = (1/7, 0, 0)", "equivalent_wavevectors": 4, "frequency_cm-1": 14, "speed_km_per_s": 2.6, "lifetime_ps": 37, "percent_of_heat": 3.7}, {"branch": 3, "at": "q = (1/7, 1/7, 0)", "equivalent_wavevectors": 4, "frequency_cm-1": 30, "speed_km_per_s": 3.7, "lifetime_ps": 16, "percent_of_heat": 2.8}, {"branch": 3, "at": "q = (1/7, 0, 1/5)", "equivalent_wavevectors": 8, "frequency_cm-1": 27, "speed_km_per_s": 3.5, "lifetime_ps": 8.9, "percent_of_heat": 2.7}, {"branch": 2, "at": "q = (1/7, 0, 1/5)", "equivalent_wavevectors": 8, "frequency_cm-1": 17, "speed_km_per_s": 2.4, "lifetime_ps": 19, "percent_of_heat": 2.7}, {"branch": 3, "at": "q = (0, 0, 1/5)", "equivalent_wavevectors": 2, "frequency_cm-1": 16, "speed_km_per_s": 3.5, "lifetime_ps": 33, "percent_of_heat": 2.5}, {"branch": 1, "at": "q = (1/7, 0, 1/5)", "equivalent_wavevectors": 8, "frequency_cm-1": 14, "speed_km_per_s": 1.9, "lifetime_ps": 26, "percent_of_heat": 2.4}, {"branch": 1, "at": "q = (1/7, 0, 0)", "equivalent_wavevectors": 4, "frequency_cm-1": 12, "speed_km_per_s": 2.2, "lifetime_ps": 21, "percent_of_heat": 1.6}], "heat_capacity_weighted_anharmonic_linewidth_percent_of_frequency": 2.6, "cubic_forces_at_classical_thermal_displacements_percent_of_harmonic": 18, "four_phonon_percent_of_heat_carrying_phonons_scattering": 16, "tunnelling_percent_of_conductivity": 19}, "ground_state": {"method": "r²SCAN+rVV10", "program": "dft", "energy_above_hull_meV_per_atom": 0, "magnetic_order": "none"}, "notes_on_the_results": {"notes": ["The conductivity would be 17% higher without four-phonon scattering, and unchanged in the relaxation-time approximation.", "Our own correction for the longest sound waves, which phono3py's mesh samples poorly, gives 9% of the conductivity.", "The grains' walls are taken to scatter every phonon. The conductivity in grains includes 0.18 W/(m K) of tunnelling, which was calculated again with the walls' scattering added to the modes' widths. The values by axis within one grain include tunnelling.", "Tunnelling isn't calculated again for the mean values without four-phonon scattering and with one isotope of each element, but is held at 0.18 W/(m K).", "By the fitted force constants, the lowest optical mode at Γ is 47 cm⁻¹, with 54% of its kinetic energy on Sb (36% on Sb2 and 18% on Sb1) and 43% on Sr (43% on Sr2); and the lowest mode of the waves that double the cell, at the zone-boundary point q = (0, 0, 1), is 28 cm⁻¹, with 94% of its kinetic energy on Sr (53% on Sr2 and 41% on Sr1). Under 40 cm⁻¹ the fit can be off by tens of cm⁻¹, and can hide a weak instability. A mode can be low because its atoms are heavy, so these shares needn't show which atom is held most loosely.", "A separate calculation of its harmonic spectrum, by frozen waves, found no imaginary mode at its own wavevectors."]}, "run_times": {"this_property": ["Drawing of randomly displaced supercells: 2 s on 4 vCPUs (AMD EPYC).", "r²SCAN+rVV10 single point, 70 runs: from 12 s (90 atoms, 2 k-points) to 91 s (90 atoms, 12 k-points) on 16 vCPUs, summing to 28 min.", "r²SCAN DFPT permittivity and Born charges with their ground state (18 atoms, 75 k-points, further k-points of its own for the field's response): 68 s on 16 vCPUs (AMD EPYC).", "phono3py and FourPhonon, phonon Boltzmann transport with three-phonon scattering and randomly sampled four-phonon processes, after a fit of force constants to given forces (18 atoms, 490 three-phonon q-points): 3.9 min on 16 vCPUs (Intel Xeon).", "Together these used 8.7 vCPU-hours."]}}